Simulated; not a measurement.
{"material": "Fm-3m Rh₂P(110) on Pmc2₁ AlGaN₂(100) [wurtzite (11-20)]", "family": "metals on semiconductors and insulators", "design": {"substrate": "AlGaN2", "film": "Rh2P", "fit": 1}, "method": "One abrupt interface between two stoichiometric slabs in vacuum, at 0 K, with the film strained to the substrate. Indices are on the axes of each space group's standard setting. Each crystal was relaxed beforehand in r²SCAN+rVV10 in VASP. The learned potential PET-MAD ranked its faces and endings, and with D3 chose the arrangement, and but for magnetic metals and some other magnets set the film's thinning and inner displacements and each slab's far face, which DFT holds as they are. r²SCAN+rVV10 in our DFT code (PAW, 480 eV, dipole correction) relaxed up to 6 Å on each side of the interface, and the same atoms of each slab alone, for up to three pairs of endings. The values are those of the pair with the highest work of separation less the cost of its two cuts, which is the potential's less what the bare slabs gain in DFT. Band edges are those of the unstrained bulk crystals in HSE06, plus any spin–orbit shift from r²SCAN in VASP, lined up by the atoms' potentials in each slab's middle, and followed to the interface along any field there.", "check_against_measurements": {"summary": "The barriers were compared with published measurements on 249 pairs, whatever face was measured and with a pair's two barriers related by its measured gap, and were 0.45 eV off for electrons and 0.53 for holes (root mean square), with the largest misses on wide gaps. Their differences between two substrates under one metal beat predicting none, though for electrons only narrowly without the gaps of over 5 eV, but those between two metals on one substrate didn't: they were 0.44 eV off against 0.38, though 70% of those measured at 0.2 eV or more had the right sign. The works were compared with those of 62 pairs, mostly from liquid drops on ceramics or glass and then raised by 28% (the median by which the solid metals' calculated surface energies exceed their liquids' measured surface tensions), and were 0.76 J/m² too high on average, most of all on nitrides, SiC and diamond, and their differences were worse than predicting none (1.04 against 0.54 J/m²). The dipole is unchecked. Where two metals' barriers were calculated to differ by 0.65 eV or more, the measured difference was typically a third of that, so a ranking of metals is the calculation's, and may not hold in real contacts. The 25 electron barriers that were calculated at 0.6 eV or less, with 1.5 eV or more for holes, were 0.5 eV too low on average. About a fifth of the library was added after this comparison: most of its magnets, ordered alloys and semimetals, every crystal of over 24 atoms, and those with Pr, Nd or a noble gas. Eleven electron barriers with those metals, seven of them Cr's, were then 0.77 eV off, or 0.43 without Cr on BN, which was 2.2 eV too low. Three more were stopped unfinished.", "properties": {"electron barrier": {"bar": "missed, with an error in a change of substrate of 0.63 eV, against a bar of 0.40 and 1.31 for predicting no change", "least_change_taken_as_resolved": "0.65 eV"}, "hole barrier": {"bar": "missed, with an error in a change of substrate of 0.80 eV, against a bar of 0.40 and 1.71 for predicting no change", "least_change_taken_as_resolved": "0.8 eV"}}, "failed": {"a barrier's change between two metals on one substrate": "an error of 0.44 eV, against a bar of 0.40 and 0.38 for predicting no change", "work of separation": "an error in a change of 1.04 J/m², against a bar of 0.45 and 0.54 for predicting no change"}}, "known_limit": "Against measurements of liquid metals on crystals with a gap, this method's works of separation did worse than predicting no change. They are those of ideal, clean faces, and can be many times the measured ones, above all on diamond, SiC and nitrides.", "warnings": ["Under this face, AlGaN₂'s ordered cell has planes with unlike shares of Ga and Al, where a random alloy's are alike. So its bare levels and the values belong to this ordering and ending, and needn't be the alloy's.", "AlGaN₂ is a small ordered cell, which stands for a crystal whose mixed atoms are usually disordered. Its gap and band edges may differ from a random one's by a few tenths of an eV.", "Nothing tests how far the two crystals would react in time, or whether this interface could be grown. Other faces, endings or oxygen contents can give very different values."], "substrate": {"formula": "AlGaN2", "space_group": "Pmc2_1", "lattice_lengths_A": [3.141, 5.435, 5.088], "face": "(100)", "cells_in_the_ending": 1, "outer_planes_before_relaxing": "Al₂N₂, Ga₂N₂ at 1.6 Å", "on_the_relaxed_bare_face": "each element's outermost atom lies at a depth of 0.0 Å for N, 0.2 Å for Al and 1.5 Å for Ga", "hse06_gap_eV": 4.39, "r2scan_rvv10_gap_without_spin_orbit_coupling_eV": 3.55, "spin_orbit_coupling_included": true, "bare_ionisation_energy_eV": 6.69, "bare_electron_affinity_eV": 2.3}, "film": {"formula": "Rh2P", "space_group": "Fm-3m", "lattice_lengths_A": [5.498, 5.498, 5.498], "face": "(110)", "cells_in_the_ending": 1, "outer_planes_before_relaxing": "Rh₂P, Rh₂P at 1.9 Å", "on_the_relaxed_bare_face": "each element's outermost atom lies at a depth of 0.0 Å for P and 0.0 Å for Rh", "note": "The lattice lengths are the unstrained crystal's, and the bare levels the strained film's.", "bare_work_function_eV": 4.91}, "fit": "4 cells of Rh₂P(110) on 3 of AlGaN₂(100), with [001] along [010], in 83.0 Å² and 216 atoms; the film is strained by −1.1% and −1.8% in the plane and +1.7% along its normal", "values": {"electron_barrier_eV": 2.25, "hole_barrier_eV": 2.13, "work_of_separation_J_per_m2": 2.03, "shortest_distance_across_A": 2.11, "interface_dipole_eV": 0.35}, "standard_errors": {"work_of_separation_J_per_m2": 0.02, "interface_dipole_eV": 0.14}, "definitions": {"electron_barrier_eV": "The substrate's conduction edge less the Fermi level.", "hole_barrier_eV": "The Fermi level less the substrate's valence edge.", "work_of_separation_J_per_m2": "The energy to part the interface into two relaxed slabs, with the film still strained.", "shortest_distance_across_A": "The shortest distance between an atom of the substrate and one of the film.", "interface_dipole_eV": "How far joining raises the film's levels against the substrate's, from where a common vacuum level puts them.", "standard_errors": "Rough allowances for tied endings, a field in a slab, charge in r²SCAN's bands or a semimetal's gap on the k-mesh. They aren't statistical, and leave out the method's own error."}, "search": ["the learned potential PET-MAD, with D3's dispersion, relaxed 32 placings of 2 pairs of endings, and has a work of separation of 2.22 J/m² for this one", "AlGaN₂ ends, before relaxing and in one cell of its face, in Al₂N₂, Ga₂N₂ at 1.6 Å", "Rh₂P ends, before relaxing and in one cell of its face, in Rh₂P, Rh₂P at 1.9 Å", "AlGaN₂'s indices are on its ordered cell's axes, and its (100) is the (11-20) face of its parent wurtzite"], "other_endings": ["in the same DFT with AlGaN₂ ending in Ga₂N₂, Al₂N₂ at 1.6 Å, which ranks 0.04 J/m² behind: electron barrier 2.24 eV, hole barrier 2.14 eV, dipole +0.08 eV and work of separation 1.99 J/m², with a bare ionisation energy of 6.97 eV for AlGaN₂ and Rh–N nearest across (its joined cell's furthest atom, of Rh, moved 0.36 Å)", "another pair of endings ties with the first, in this ranking or in the potential's alone, so its values could have come first"], "bonding": "shortest distance across 2.11 Å (Rh–N, the film's atom first); contacts within 1.17 times their covalent radii and 0.7 Å of both atoms' shortest: Rh–N 7.2 per nm² at 2.11–2.34 Å, Rh–Al 7.2 per nm² at 2.42–2.69 Å", "structure": {"cell_A": [[0.0, 5.435, 0.0], [-15.263, 0.0, 0.0], [0.0, 0.0, 43.2]], "symbols": "Ga Ga N N Al Al N N Ga Ga N N Al Al N N Ga Ga N N Al Al N N Ga Ga N N Al Al N N Ga Ga N N Al Al N N Ga Ga N N Al Al N N Ga Ga N N Al Al N N Ga Ga N N Al Al N N Ga Ga N N Al Al N N Ga Ga N N Al Al N N Ga Ga N N Al Al N N Ga Ga N N Al Al N N Ga Ga N N Al Al N N Ga Ga N N Al Al N N Ga Ga N N Al Al N N Ga Ga N N Al Al N N Ga Ga N N Al Al N N Ga Ga N N Al Al N N Rh Rh P Rh Rh P Rh Rh P Rh Rh P Rh Rh P Rh Rh P Rh Rh P Rh Rh P Rh Rh P Rh Rh P Rh Rh P Rh Rh P Rh Rh P Rh Rh P Rh Rh P Rh Rh P Rh Rh P Rh Rh P Rh Rh P Rh Rh P Rh Rh P Rh Rh P Rh Rh P Rh Rh P", "substrate_atoms": 144, "positions_from_the_learned_potential_A": [[-5.21, 4.7, 7.26], [-7.75, 0.74, 7.26], [-7.02, 4.48, 7.08], [-9.56, 0.95, 7.08], [-7.63, 3.6, 8.59], [-5.08, 1.84, 8.59], [-9.52, 3.59, 8.61], [-6.97, 1.85, 8.61], [-5.09, 4.53, 10.21], [-7.63, 0.91, 10.21], [-7.05, 4.48, 10.19], [-9.6, 0.95, 10.19], [-7.63, 3.62, 11.76], [-5.09, 1.82, 11.76], [-9.53, 3.58, 11.76], [-6.98, 1.85, 11.76], [-5.09, 4.52, 13.33], [-7.63, 0.92, 13.33], [-7.05, 4.49, 13.33], [-9.6, 0.94, 13.33], [-7.63, 3.62, 14.9], [-5.09, 1.82, 14.9], [-9.52, 3.58, 14.9], [-6.98, 1.85, 14.9], [-5.09, 4.52, 16.47], [-7.63, 0.92, 16.47], [-7.05, 4.49, 16.47], [-9.6, 0.94, 16.47], [-7.63, 3.62, 18.04], [-5.09, 1.82, 18.04], [-9.52, 3.58, 18.04], [-6.98, 1.85, 18.04], [-5.08, 4.51, 19.6], [-7.63, 0.91, 19.6], [-7.04, 4.49, 19.6], [-9.59, 0.95, 19.61], [-7.63, 3.61, 21.14], [-5.08, 1.8, 21.17], [-9.52, 3.6, 21.21], [-6.98, 1.84, 21.19], [-5.05, 4.5, 22.74], [-7.66, 0.87, 22.74], [-7.0, 4.49, 22.69], [-9.6, 0.95, 22.75], [-7.61, 3.5, 24.1], [-5.16, 1.8, 24.26], [-9.42, 3.6, 24.29], [-7.03, 1.79, 24.3], [-0.12, 4.7, 7.26], [-2.66, 0.74, 7.26], [-1.93, 4.48, 7.08], [-4.47, 0.95, 7.08], [-2.54, 3.6, 8.59], [-15.26, 1.84, 8.59], [-4.43, 3.59, 8.61], [-1.88, 1.85, 8.61], [-0.0, 4.53, 10.21], [-2.55, 0.91, 10.21], [-1.97, 4.48, 10.19], [-4.51, 0.95, 10.19], [-2.55, 3.62, 11.76], [-0.0, 1.82, 11.76], [-4.44, 3.58, 11.76], [-1.89, 1.85, 11.76], [-0.0, 4.52, 13.33], [-2.55, 0.92, 13.33], [-1.96, 4.49, 13.33], [-4.51, 0.94, 13.33], [-2.54, 3.62, 14.9], [-0.0, 1.82, 14.9], [-4.43, 3.58, 14.9], [-1.89, 1.85, 14.9], [-0.0, 4.52, 16.47], [-2.55, 0.92, 16.47], [-1.96, 4.49, 16.47], [-4.51, 0.94, 16.47], [-2.54, 3.62, 18.04], [-0.0, 1.82, 18.04], [-4.43, 3.58, 18.04], [-1.89, 1.85, 18.04], [-15.26, 4.53, 19.6], [-2.54, 0.91, 19.61], [-1.96, 4.49, 19.61], [-4.5, 0.93, 19.61], [-2.54, 3.6, 21.17], [-15.26, 1.83, 21.14], [-4.43, 3.56, 21.17], [-1.89, 1.83, 21.21], [-0.03, 4.56, 22.74], [-2.55, 0.88, 22.8], [-1.97, 4.48, 22.75], [-4.5, 0.91, 22.75], [-2.53, 3.53, 24.28], [-15.24, 1.93, 24.1], [-4.38, 3.48, 24.22], [-1.79, 1.84, 24.29], [-10.3, 4.7, 7.26], [-12.84, 0.74, 7.26], [-12.1, 4.48, 7.08], [-14.65, 0.95, 7.08], [-12.72, 3.6, 8.59], [-10.17, 1.84, 8.59], [-14.61, 3.59, 8.61], [-12.06, 1.85, 8.61], [-10.18, 4.53, 10.21], [-12.72, 0.91, 10.21], [-12.14, 4.48, 10.19], [-14.68, 0.95, 10.19], [-12.72, 3.62, 11.76], [-10.18, 1.82, 11.76], [-14.61, 3.58, 11.76], [-12.07, 1.85, 11.76], [-10.18, 4.52, 13.33], [-12.72, 0.92, 13.33], [-12.14, 4.49, 13.33], [-14.68, 0.94, 13.33], [-12.72, 3.62, 14.9], [-10.18, 1.82, 14.9], [-14.61, 3.58, 14.9], [-12.06, 1.85, 14.9], [-10.18, 4.52, 16.47], [-12.72, 0.92, 16.47], [-12.14, 4.49, 16.47], [-14.68, 0.94, 16.47], [-12.72, 3.62, 18.04], [-10.18, 1.82, 18.04], [-14.61, 3.58, 18.04], [-12.06, 1.85, 18.04], [-10.17, 4.53, 19.61], [-12.72, 0.92, 19.61], [-12.13, 4.5, 19.61], [-14.67, 0.94, 19.6], [-12.72, 3.63, 21.17], [-10.17, 1.83, 21.17], [-14.61, 3.6, 21.19], [-12.06, 1.87, 21.17], [-10.18, 4.55, 22.8], [-12.69, 0.93, 22.74], [-12.13, 4.53, 22.75], [-14.63, 0.95, 22.69], [-12.8, 3.64, 24.26], [-10.16, 1.91, 24.28], [-14.66, 3.65, 24.3], [-12.02, 1.96, 24.22], [-10.31, 4.09, 36.12], [-6.5, 1.35, 36.12], [-8.4, 2.72, 36.09], [-8.4, 1.36, 34.17], [-8.4, 4.07, 34.17], [-6.5, 5.43, 34.21], [-6.5, 4.08, 32.23], [-10.31, 1.35, 32.23], [-8.4, 2.72, 32.22], [-8.41, 1.36, 30.27], [-8.39, 4.06, 30.28], [-6.5, 5.42, 30.28], [-6.51, 4.04, 28.31], [-6.53, 1.33, 28.33], [-8.4, 2.71, 28.24], [-8.32, 1.39, 26.17], [-8.48, 4.1, 26.28], [-6.52, 5.31, 26.42], [-14.13, 4.09, 36.12], [-10.31, 1.35, 36.12], [-12.22, 2.72, 36.09], [-12.22, 1.36, 34.17], [-12.22, 4.07, 34.17], [-10.31, 5.43, 34.21], [-10.31, 4.08, 32.23], [-14.13, 1.35, 32.23], [-12.22, 2.72, 32.22], [-12.21, 1.38, 30.25], [-12.22, 4.09, 30.27], [-10.3, 0.01, 30.28], [-10.28, 4.1, 28.35], [-10.3, 1.39, 28.28], [-12.22, 2.79, 28.28], [-12.25, 1.58, 26.27], [-12.21, 4.37, 26.51], [-10.28, 0.16, 26.4], [-2.68, 4.09, 36.12], [-14.13, 1.35, 36.12], [-0.77, 2.72, 36.09], [-0.77, 1.36, 34.17], [-0.77, 4.07, 34.17], [-14.13, 5.43, 34.21], [-14.13, 4.08, 32.23], [-2.68, 1.35, 32.23], [-0.77, 2.72, 32.22], [-0.76, 1.37, 30.28], [-0.78, 4.07, 30.27], [-14.14, 0.01, 30.28], [-14.16, 4.11, 28.33], [-14.14, 1.4, 28.31], [-0.77, 2.73, 28.24], [-0.85, 1.33, 26.28], [-0.69, 4.04, 26.17], [-14.15, 0.14, 26.42], [-6.49, 4.09, 36.12], [-2.68, 1.35, 36.12], [-4.59, 2.72, 36.09], [-4.59, 1.36, 34.17], [-4.59, 4.07, 34.17], [-2.68, 5.43, 34.21], [-2.68, 4.08, 32.23], [-6.5, 1.35, 32.23], [-4.59, 2.72, 32.22], [-4.59, 1.34, 30.27], [-4.58, 4.05, 30.25], [-2.67, 5.43, 30.28], [-2.67, 4.04, 28.28], [-2.65, 1.33, 28.35], [-4.59, 2.65, 28.29], [-4.58, 1.07, 26.51], [-4.63, 3.86, 26.27], [-2.65, 5.28, 26.39]], "relaxed_positions_A": [[-5.21, 4.7, 7.26], [-7.75, 0.74, 7.26], [-7.02, 4.48, 7.08], [-9.56, 0.95, 7.08], [-7.63, 3.6, 8.59], [-5.08, 1.84, 8.59], [-9.52, 3.59, 8.61], [-6.97, 1.85, 8.61], [-5.09, 4.53, 10.21], [-7.63, 0.91, 10.21], [-7.05, 4.48, 10.19], [-9.6, 0.95, 10.19], [-7.63, 3.62, 11.76], [-5.09, 1.82, 11.76], [-9.53, 3.58, 11.76], [-6.98, 1.85, 11.76], [-5.09, 4.52, 13.33], [-7.63, 0.92, 13.33], [-7.05, 4.49, 13.33], [-9.6, 0.94, 13.33], [-7.63, 3.62, 14.9], [-5.09, 1.82, 14.9], [-9.52, 3.58, 14.9], [-6.98, 1.85, 14.9], [-5.09, 4.52, 16.47], [-7.63, 0.92, 16.47], [-7.05, 4.49, 16.47], [-9.6, 0.94, 16.47], [-7.63, 3.62, 18.04], [-5.09, 1.82, 18.04], [-9.52, 3.58, 18.04], [-6.98, 1.85, 18.04], [-5.09, 4.51, 19.61], [-7.63, 0.91, 19.61], [-7.05, 4.49, 19.6], [-9.59, 0.95, 19.61], [-7.63, 3.61, 21.15], [-5.09, 1.8, 21.19], [-9.52, 3.6, 21.2], [-6.98, 1.84, 21.18], [-5.06, 4.5, 22.75], [-7.65, 0.88, 22.75], [-7.0, 4.49, 22.7], [-9.6, 0.95, 22.75], [-7.61, 3.5, 24.11], [-5.15, 1.77, 24.31], [-9.42, 3.6, 24.28], [-7.02, 1.79, 24.31], [-0.12, 4.7, 7.26], [-2.66, 0.74, 7.26], [-1.93, 4.48, 7.08], [-4.47, 0.95, 7.08], [-2.54, 3.6, 8.59], [-15.26, 1.84, 8.59], [-4.43, 3.59, 8.61], [-1.88, 1.85, 8.61], [-0.0, 4.53, 10.21], [-2.55, 0.91, 10.21], [-1.97, 4.48, 10.19], [-4.51, 0.95, 10.19], [-2.55, 3.62, 11.76], [-0.0, 1.82, 11.76], [-4.44, 3.58, 11.76], [-1.89, 1.85, 11.76], [-0.0, 4.52, 13.33], [-2.55, 0.92, 13.33], [-1.96, 4.49, 13.33], [-4.51, 0.94, 13.33], [-2.54, 3.62, 14.9], [-0.0, 1.82, 14.9], [-4.43, 3.58, 14.9], [-1.89, 1.85, 14.9], [-0.0, 4.52, 16.47], [-2.55, 0.92, 16.47], [-1.96, 4.49, 16.47], [-4.51, 0.94, 16.47], [-2.54, 3.62, 18.04], [-0.0, 1.82, 18.04], [-4.43, 3.58, 18.04], [-1.89, 1.85, 18.04], [-15.26, 4.52, 19.61], [-2.55, 0.91, 19.62], [-1.96, 4.49, 19.61], [-4.5, 0.93, 19.61], [-2.54, 3.6, 21.18], [-15.26, 1.83, 21.15], [-4.43, 3.56, 21.17], [-1.89, 1.83, 21.2], [-0.02, 4.56, 22.75], [-2.55, 0.88, 22.8], [-1.97, 4.48, 22.75], [-4.51, 0.91, 22.76], [-2.53, 3.52, 24.28], [-15.24, 1.94, 24.11], [-4.38, 3.46, 24.22], [-1.79, 1.84, 24.28], [-10.3, 4.7, 7.26], [-12.84, 0.74, 7.26], [-12.1, 4.48, 7.08], [-14.65, 0.95, 7.08], [-12.72, 3.6, 8.59], [-10.17, 1.84, 8.59], [-14.61, 3.59, 8.61], [-12.06, 1.85, 8.61], [-10.18, 4.53, 10.21], [-12.72, 0.91, 10.21], [-12.14, 4.48, 10.19], [-14.68, 0.95, 10.19], [-12.72, 3.62, 11.76], [-10.18, 1.82, 11.76], [-14.61, 3.58, 11.76], [-12.07, 1.85, 11.76], [-10.18, 4.52, 13.33], [-12.72, 0.92, 13.33], [-12.14, 4.49, 13.33], [-14.68, 0.94, 13.33], [-12.72, 3.62, 14.9], [-10.18, 1.82, 14.9], [-14.61, 3.58, 14.9], [-12.06, 1.85, 14.9], [-10.18, 4.52, 16.47], [-12.72, 0.92, 16.47], [-12.14, 4.49, 16.47], [-14.68, 0.94, 16.47], [-12.72, 3.62, 18.04], [-10.18, 1.82, 18.04], [-14.61, 3.58, 18.04], [-12.06, 1.85, 18.04], [-10.18, 4.53, 19.62], [-12.72, 0.92, 19.61], [-12.14, 4.5, 19.61], [-14.68, 0.94, 19.6], [-12.72, 3.64, 21.19], [-10.17, 1.83, 21.18], [-14.61, 3.6, 21.18], [-12.06, 1.87, 21.17], [-10.19, 4.55, 22.8], [-12.69, 0.94, 22.75], [-12.14, 4.53, 22.76], [-14.63, 0.94, 22.7], [-12.78, 3.66, 24.31], [-10.16, 1.92, 24.27], [-14.65, 3.65, 24.31], [-12.02, 1.97, 24.22], [-10.31, 4.09, 36.18], [-6.5, 1.35, 36.18], [-8.41, 2.72, 36.15], [-8.41, 1.36, 34.23], [-8.41, 4.07, 34.23], [-6.5, 5.44, 34.27], [-6.5, 4.08, 32.29], [-10.32, 1.35, 32.29], [-8.41, 2.72, 32.28], [-8.42, 1.36, 30.31], [-8.39, 4.07, 30.32], [-6.5, 5.42, 30.31], [-6.51, 4.05, 28.33], [-6.55, 1.34, 28.35], [-8.41, 2.71, 28.29], [-8.35, 1.39, 26.19], [-8.46, 4.08, 26.31], [-6.53, 5.31, 26.45], [-14.13, 4.09, 36.18], [-10.32, 1.35, 36.18], [-12.22, 2.72, 36.15], [-12.22, 1.36, 34.23], [-12.22, 4.07, 34.23], [-10.32, 5.44, 34.27], [-10.31, 4.08, 32.29], [-14.13, 1.35, 32.29], [-12.22, 2.72, 32.28], [-12.21, 1.38, 30.29], [-12.23, 4.09, 30.31], [-10.31, 0.0, 30.31], [-10.28, 4.09, 28.38], [-10.29, 1.38, 28.3], [-12.23, 2.78, 28.31], [-12.24, 1.59, 26.28], [-12.22, 4.39, 26.56], [-10.26, 0.12, 26.43], [-2.68, 4.09, 36.18], [-14.13, 1.35, 36.18], [-0.77, 2.72, 36.15], [-0.78, 1.36, 34.23], [-0.78, 4.07, 34.23], [-14.13, 5.44, 34.27], [-14.13, 4.08, 32.29], [-2.68, 1.35, 32.29], [-0.78, 2.72, 32.28], [-0.76, 1.37, 30.32], [-0.79, 4.07, 30.31], [-14.13, 0.01, 30.31], [-14.18, 4.1, 28.35], [-14.14, 1.39, 28.33], [-0.77, 2.72, 28.29], [-0.82, 1.36, 26.31], [-0.71, 4.05, 26.19], [-14.16, 0.13, 26.45], [-6.5, 4.09, 36.18], [-2.68, 1.35, 36.18], [-4.59, 2.72, 36.15], [-4.59, 1.36, 34.23], [-4.59, 4.07, 34.23], [-2.68, 5.44, 34.27], [-2.68, 4.08, 32.29], [-6.5, 1.35, 32.29], [-4.59, 2.72, 32.28], [-4.6, 1.35, 30.31], [-4.58, 4.05, 30.29], [-2.68, 5.43, 30.31], [-2.66, 4.05, 28.3], [-2.64, 1.35, 28.38], [-4.59, 2.66, 28.31], [-4.58, 1.04, 26.56], [-4.61, 3.84, 26.28], [-2.63, 5.31, 26.43]], "largest_force_eV_per_A": 0.05}, "run_times": ["structure search with the learned potential PET-MAD and D3 (216 atoms): 589 s on 16 vCPUs (AMD EPYC).", "r²SCAN+rVV10 potentials and edges of a bulk crystal in our DFT code (8 atoms): 5 s on 16 vCPUs (AMD EPYC).", "HSE06 band edges of a bulk crystal in our DFT code (8 atoms): 7 s on 16 vCPUs (AMD EPYC).", "r²SCAN+rVV10 relaxation of a slab in our DFT code, 5 runs (72 to 216 atoms): 117 to 1,831 s each on 16 vCPUs (AMD EPYC, Intel Xeon).", "r²SCAN+rVV10 single point of a slab in our DFT code, 5 runs (72 to 216 atoms): 82 to 649 s each on 16 vCPUs (AMD EPYC, Intel Xeon)."]}